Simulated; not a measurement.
{"material": "Pm-3m TbHg(111) on R-3m Bi₂Te₃(0001)", "family": "metals on semiconductors and insulators", "design": {"substrate": "Bi2Te3", "film": "TbHg", "fit": 1}, "method": "One abrupt interface between two stoichiometric slabs in vacuum, at 0 K, with the film strained to the substrate. Indices are on the axes of each space group's standard setting. Each crystal was relaxed beforehand in r²SCAN+rVV10 in VASP. The learned potential PET-MAD ranked its faces and endings, and with D3 chose the arrangement, and but for magnetic metals and some other magnets set the film's thinning and inner displacements and each slab's far face, which DFT holds as they are. r²SCAN+rVV10 in our DFT code (PAW, 480 eV, dipole correction) relaxed up to 6 Å on each side of the interface, and the same atoms of each slab alone, for up to three pairs of endings. The values are those of the pair with the highest work of separation less the cost of its two cuts, which is the potential's. Band edges are those of the unstrained bulk crystals in HSE06, plus any spin–orbit shift, lined up by the atoms' potentials in each slab's middle, and followed to the interface along any field there. The spin–orbit shifts of Bi₂Te₃ are HSE06's own, on that build. They're how far the whole zone's edges move, against the mean potential, when the coupling is turned on.", "check_against_measurements": {"summary": "The barriers were compared with published measurements on 249 pairs, whatever face was measured and with a pair's two barriers related by its measured gap, and were 0.45 eV off for electrons and 0.53 for holes (root mean square), with the largest misses on wide gaps. Their differences between two substrates under one metal beat predicting none, though for electrons only narrowly without the gaps of over 5 eV, but those between two metals on one substrate didn't: they were 0.44 eV off against 0.38, though 70% of those measured at 0.2 eV or more had the right sign. The works were compared with those of 62 pairs, mostly from liquid drops on ceramics or glass and then raised by 28% (the median by which the solid metals' calculated surface energies exceed their liquids' measured surface tensions), and were 0.76 J/m² too high on average, most of all on nitrides, SiC and diamond, and their differences were worse than predicting none (1.04 against 0.54 J/m²). The dipole is unchecked. Where two metals' barriers were calculated to differ by 0.65 eV or more, the measured difference was typically a third of that, so a ranking of metals is the calculation's, and may not hold in real contacts. The 25 electron barriers that were calculated at 0.6 eV or less, with 1.5 eV or more for holes, were 0.5 eV too low on average. About a fifth of the library was added after this comparison: most of its magnets, ordered alloys and semimetals, every crystal of over 24 atoms, and those with Pr, Nd or a noble gas. Eleven electron barriers with those metals, seven of them Cr's, were then 0.77 eV off, or 0.43 without Cr on BN, which was 2.2 eV too low. Three more were stopped unfinished.", "properties": {"electron barrier": {"bar": "missed, with an error in a change of substrate of 0.63 eV, against a bar of 0.40 and 1.31 for predicting no change", "least_change_taken_as_resolved": "0.65 eV"}, "hole barrier": {"bar": "missed, with an error in a change of substrate of 0.80 eV, against a bar of 0.40 and 1.71 for predicting no change", "least_change_taken_as_resolved": "0.8 eV"}}, "failed": {"a barrier's change between two metals on one substrate": "an error of 0.44 eV, against a bar of 0.40 and 0.38 for predicting no change", "work of separation": "an error in a change of 1.04 J/m², against a bar of 0.45 and 0.54 for predicting no change"}}, "known_limit": "Against measurements of liquid metals on crystals with a gap, this method's works of separation did worse than predicting no change. They are those of ideal, clean faces, and can be many times the measured ones, above all on diamond, SiC and nitrides. Where our DFT code holds a lanthanide's 4f shell in the core, it uses pslibrary's PAW files with an added f projector. That projector was set by agreement with VASP, so a repeat in VASP isn't wholly independent. Our DFT code often warns that a k-mesh, which is shifted off Γ, lacks the crystal's symmetry. For 107 bulk crystals with that warning, the HSE06 gaps were within 0.1 eV of VASP's. Its effect on the slabs is untested.", "warnings": ["The 4f electrons of Tb are held in the core, as for a trivalent atom, by pslibrary's PAW files with an added f projector that was set by agreement with VASP.", "Nothing tests how far the two crystals would react in time, or whether this interface could be grown. Other faces, endings or oxygen contents can give very different values."], "caution": "Some of these results are doubtful; see the notes after them.", "substrate": {"formula": "Bi2Te3", "space_group": "R-3m", "lattice_lengths_A": [4.393, 4.393, 31.582], "face": "(0001)", "cells_in_the_ending": 1, "outer_planes_before_relaxing": "Te, Bi at 1.7 Å", "on_the_relaxed_bare_face": "each element's outermost atom lies at a depth of 0.0 Å for Te and 1.7 Å for Bi", "hse06_gap_eV": 0.08, "r2scan_rvv10_gap_without_spin_orbit_coupling_eV": 0.72, "spin_orbit_coupling_included": true, "bare_ionisation_energy_eV": 5.3, "bare_electron_affinity_eV": 5.21}, "film": {"formula": "TbHg", "space_group": "Pm-3m", "lattice_lengths_A": [3.695, 3.695, 3.695], "face": "(111)", "cells_in_the_ending": 1, "outer_planes_before_relaxing": "Tb, Hg at 1.1 Å, Tb at 2.1 Å", "on_the_relaxed_bare_face": "each element's outermost atom lies at a depth of 0.0 Å for Tb and 0.8 Å for Hg", "note": "The lattice lengths are the unstrained crystal's, and the bare levels the strained film's.", "bare_work_function_eV": 2.69}, "fit": "3 cells of TbHg(111) on 4 of Bi₂Te₃(0001), with [11-2] along [1-210], in 66.9 Å² and 96 atoms; the film is strained by −2.9% and −2.9% in the plane and +2.6% along its normal", "values": {"electron_barrier_eV": null, "hole_barrier_eV": null, "work_of_separation_J_per_m2": 2.18, "shortest_distance_across_A": 3.02, "interface_dipole_eV": null}, "standard_errors": {"electron_barrier_eV": null, "hole_barrier_eV": null, "interface_dipole_eV": null}, "definitions": {"electron_barrier_eV": "The substrate's conduction edge less the Fermi level.", "hole_barrier_eV": "The Fermi level less the substrate's valence edge.", "work_of_separation_J_per_m2": "The energy to part the interface into two relaxed slabs, with the film still strained.", "shortest_distance_across_A": "The shortest distance between an atom of the substrate and one of the film.", "interface_dipole_eV": "How far joining raises the film's levels against the substrate's, from where a common vacuum level puts them.", "standard_errors": "Rough allowances for tied endings, a field in a slab, charge in r²SCAN's bands or a semimetal's gap on the k-mesh. They aren't statistical, and leave out the method's own error."}, "search": ["the learned potential PET-MAD, with D3's dispersion, relaxed 32 placings of 2 pairs of endings, and has a work of separation of 2.28 J/m² for this one", "Bi₂Te₃ ends, before relaxing and in one cell of its face, in Te, Bi at 1.7 Å", "TbHg ends, before relaxing and in one cell of its face, in Tb, Hg at 1.1 Å, Tb at 2.1 Å", "the potential has no spin, and was given Y in place of Tb"], "other_endings": null, "bonding": "shortest distance across 3.02 Å (Tb–Te, the film's atom first); contacts within 1.17 times their covalent radii and 0.7 Å of both atoms' shortest: Tb–Te 22.4 per nm² at 3.02–3.22 Å, Tb–Bi 3.0 per nm² at 3.30–3.42 Å", "structure": {"cell_A": [[8.786, 0.0, 0.0], [-4.393, 7.609, 0.0], [0.0, 0.0, 57.6]], "symbols": "Te Bi Te Bi Te Te Bi Te Bi Te Te Bi Te Bi Te Te Bi Te Bi Te Te Bi Te Bi Te Te Bi Te Bi Te Te Bi Te Bi Te Te Bi Te Bi Te Te Bi Te Bi Te Te Bi Te Bi Te Te Bi Te Bi Te Te Bi Te Bi Te Hg Tb Hg Tb Hg Tb Hg Tb Hg Tb Hg Tb Hg Tb Hg Tb Hg Tb Hg Tb Hg Tb Hg Tb Hg Tb Hg Tb Hg Tb Hg Tb Hg Tb Hg Tb", "substrate_atoms": 60, "positions_from_the_learned_potential_A": [[0.01, 0.0, 7.27], [2.2, 1.27, 8.98], [0.0, 2.54, 11.05], [0.0, 0.0, 13.08], [2.2, 1.27, 14.8], [0.0, 2.54, 17.81], [2.2, 3.8, 19.53], [2.2, 1.27, 21.57], [0.0, 2.54, 23.61], [2.2, 3.8, 25.33], [2.2, 1.27, 28.34], [-0.0, 2.54, 30.06], [0.07, 0.0, 32.14], [-2.74, 7.54, 34.73], [-0.46, 1.96, 37.32], [-2.19, 3.81, 7.27], [0.01, 5.08, 8.98], [-2.19, 6.34, 11.05], [-2.2, 3.8, 13.08], [-0.0, 5.07, 14.8], [-2.2, 6.34, 17.81], [-0.0, 7.61, 19.53], [-0.0, 5.07, 21.57], [-2.2, 6.34, 23.61], [-0.0, 7.61, 25.33], [0.0, 5.07, 28.34], [-2.2, 6.34, 30.06], [6.59, 3.77, 32.13], [-0.57, 5.46, 33.94], [-1.16, 6.32, 37.62], [4.4, 0.0, 7.27], [6.6, 1.27, 8.98], [4.4, 2.54, 11.05], [4.39, 0.0, 13.08], [6.59, 1.27, 14.8], [4.39, 2.54, 17.81], [6.59, 3.8, 19.53], [6.59, 1.27, 21.57], [4.39, 2.54, 23.61], [6.59, 3.8, 25.33], [6.59, 1.27, 28.34], [4.39, 2.54, 30.06], [4.57, 0.06, 32.16], [4.23, 1.71, 34.86], [4.17, 3.49, 37.58], [2.2, 3.81, 7.27], [4.4, 5.08, 8.98], [2.2, 6.34, 11.05], [2.2, 3.8, 13.08], [4.39, 5.07, 14.8], [2.2, 6.34, 17.81], [4.39, 7.61, 19.53], [4.39, 5.07, 21.57], [2.2, 6.34, 23.61], [4.39, 7.61, 25.33], [4.39, 5.07, 28.34], [2.2, 6.34, 30.06], [2.09, 3.82, 32.01], [4.21, 4.64, 33.84], [2.17, 6.19, 35.81], [3.89, 3.97, 50.33], [2.43, 6.5, 49.41], [-3.43, 6.5, 48.38], [3.89, 3.97, 47.21], [2.43, 6.51, 46.11], [-3.43, 6.51, 45.03], [3.89, 3.97, 43.94], [2.45, 6.53, 42.97], [-3.54, 6.53, 41.59], [3.92, 3.9, 40.67], [2.44, 6.52, 39.93], [4.59, 6.56, 37.68], [-0.5, 6.5, 50.33], [2.43, 1.43, 49.41], [5.36, 1.43, 48.38], [-0.5, 6.5, 47.21], [2.43, 1.44, 46.11], [5.36, 1.43, 45.03], [-0.5, 6.51, 43.94], [2.42, 1.41, 42.85], [5.42, 1.34, 41.6], [-0.56, 6.49, 40.69], [2.45, 1.41, 39.78], [5.56, 0.76, 37.76], [-0.5, 1.43, 50.33], [-1.96, 3.97, 49.41], [0.97, 3.97, 48.38], [-0.5, 1.43, 47.21], [-1.96, 3.97, 46.11], [0.97, 3.97, 45.03], [-0.5, 1.43, 43.94], [-1.98, 3.95, 42.84], [1.01, 4.03, 41.72], [-0.46, 1.53, 40.49], [-1.97, 4.0, 39.76], [1.21, 4.36, 38.08]], "relaxed_positions_A": [[0.01, 0.0, 7.27], [2.2, 1.27, 8.98], [0.0, 2.54, 11.05], [0.0, 0.0, 13.08], [2.2, 1.27, 14.8], [0.0, 2.54, 17.81], [2.2, 3.8, 19.53], [2.2, 1.27, 21.57], [0.0, 2.54, 23.61], [2.2, 3.8, 25.33], [2.2, 1.27, 28.34], [0.0, 2.54, 30.06], [0.07, 0.01, 32.16], [-2.71, 7.46, 34.72], [-0.47, 1.95, 37.29], [-2.19, 3.81, 7.27], [0.01, 5.08, 8.98], [-2.19, 6.34, 11.05], [-2.2, 3.8, 13.08], [0.0, 5.07, 14.8], [-2.2, 6.34, 17.81], [0.0, 7.61, 19.53], [0.0, 5.07, 21.57], [-2.2, 6.34, 23.61], [0.0, 7.61, 25.33], [0.0, 5.07, 28.34], [-2.2, 6.34, 30.06], [6.58, 3.76, 32.14], [-0.51, 5.44, 33.89], [-1.16, 6.28, 37.6], [4.4, 0.0, 7.27], [6.6, 1.27, 8.98], [4.4, 2.54, 11.05], [4.39, 0.0, 13.08], [6.59, 1.27, 14.8], [4.39, 2.54, 17.81], [6.59, 3.8, 19.53], [6.59, 1.27, 21.57], [4.39, 2.54, 23.61], [6.59, 3.8, 25.33], [6.59, 1.27, 28.34], [4.39, 2.54, 30.06], [4.61, 0.1, 32.17], [4.31, 1.76, 34.88], [4.21, 3.51, 37.54], [2.2, 3.81, 7.27], [4.4, 5.08, 8.98], [2.2, 6.34, 11.05], [2.2, 3.8, 13.08], [4.39, 5.07, 14.8], [2.2, 6.34, 17.81], [4.39, 7.61, 19.53], [4.39, 5.07, 21.57], [2.2, 6.34, 23.61], [4.39, 7.61, 25.33], [4.39, 5.07, 28.34], [2.2, 6.34, 30.06], [2.09, 3.79, 31.98], [4.23, 4.75, 33.91], [2.15, 6.2, 35.78], [3.88, 3.94, 50.24], [2.42, 6.48, 49.32], [-3.44, 6.48, 48.29], [3.88, 3.94, 47.12], [2.42, 6.48, 46.03], [-3.44, 6.48, 44.95], [3.88, 3.94, 43.85], [2.44, 6.52, 42.92], [-3.54, 6.52, 41.44], [3.88, 3.88, 40.6], [2.42, 6.49, 39.88], [4.6, 6.56, 37.68], [-0.51, 6.48, 50.24], [2.42, 1.4, 49.32], [5.34, 1.4, 48.29], [-0.51, 6.48, 47.12], [2.42, 1.41, 46.03], [5.34, 1.41, 44.95], [-0.51, 6.48, 43.85], [2.42, 1.36, 42.79], [5.4, 1.34, 41.45], [-0.57, 6.47, 40.64], [2.43, 1.41, 39.73], [5.54, 0.77, 37.78], [-0.51, 1.4, 50.24], [-1.98, 3.94, 49.32], [0.95, 3.94, 48.29], [-0.51, 1.4, 47.12], [-1.98, 3.94, 46.03], [0.95, 3.94, 44.95], [-0.51, 1.41, 43.85], [-2.03, 3.93, 42.77], [1.0, 4.01, 41.72], [-0.47, 1.49, 40.48], [-1.97, 3.98, 39.76], [1.22, 4.33, 38.06]], "largest_force_eV_per_A": 0.049}, "notes_on_the_results": {"warnings": ["Spin–orbit coupling may close or invert Bi₂Te₃'s gap, so its edges may be out by a few tenths of an eV.", "The joined cell has rearranged, moving an atom of Bi in Bi₂Te₃ by 2.5 Å, and another search could end elsewhere.", "The crystals have begun to react or mix, and the values include that. These atoms have lost at least half of their shortest bonds to their own crystal, and are bonded to the other: 1 Te of Bi₂Te₃ (from Bi to Tb) and 1 Bi of Bi₂Te₃ (from Te to Tb).", "The comparison with measurements had no search of the whole zone, and took every spin–orbit shift from r²SCAN, so it doesn't test how the edges of Bi₂Te₃ are found here."], "why_null": "Values of electron_barrier_eV, hole_barrier_eV, interface_dipole_eV and other_endings that aren't known to be sound are left out."}, "run_times": ["structure search with the learned potential PET-MAD and D3 (96 atoms): 212 s on 16 vCPUs (AMD EPYC).", "r²SCAN+rVV10 potentials and edges of a bulk crystal in our DFT code (5 atoms): 7 s on 16 vCPUs (AMD EPYC).", "HSE06 band edges of a bulk crystal in our DFT code (5 atoms): 10 s on 16 vCPUs (AMD EPYC).", "r²SCAN+rVV10 relaxation of a slab in our DFT code, 5 runs (36 to 96 atoms): 36 to 358 s each on 16 vCPUs (AMD EPYC, Intel Xeon).", "r²SCAN+rVV10 single point of a slab in our DFT code, 5 runs (36 to 96 atoms): 31 to 304 s each on 16 vCPUs (AMD EPYC).", "HSE06 band edges of Bi₂Te₃, at listed points and over the zone, in our DFT code (5 atoms): 14 s on 16 vCPUs (AMD EPYC).", "HSE06 band edges of Bi₂Te₃ over the zone, without and with spin–orbit coupling, each started from r²SCAN, in our DFT code (5 atoms): 174 s on 16 vCPUs (Intel Xeon)."]}